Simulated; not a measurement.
{"material": "Fm-3m Ag(110) on P-4m2 AlGaAs₂(100) [zincblende (110)]", "family": "metals on semiconductors and insulators", "design": {"substrate": "AlGaAs2", "film": "Ag", "fit": 1}, "method": "One abrupt interface between two stoichiometric slabs in vacuum, at 0 K, with the film strained to the substrate. Indices are on the axes of each space group's standard setting. Each crystal was relaxed beforehand in r²SCAN+rVV10 in VASP. The learned potential PET-MAD ranked its faces and endings, and with D3 chose the arrangement, and but for magnetic metals and some other magnets set the film's thinning and inner displacements and each slab's far face, which DFT holds as they are. r²SCAN+rVV10 in our DFT code (PAW, 480 eV, dipole correction) relaxed up to 6 Å on each side of the interface, and the same atoms of each slab alone, for up to three pairs of endings. The values are those of the pair with the highest work of separation less the cost of its two cuts, which is the potential's less what the bare slabs gain in DFT. Band edges are those of the unstrained bulk crystals in HSE06, plus any spin–orbit shift from r²SCAN in VASP, lined up by the atoms' potentials in each slab's middle, and followed to the interface along any field there.", "check_against_measurements": {"summary": "The barriers were compared with published measurements on 249 pairs, whatever face was measured and with a pair's two barriers related by its measured gap, and were 0.45 eV off for electrons and 0.53 for holes (root mean square), with the largest misses on wide gaps. Their differences between two substrates under one metal beat predicting none, though for electrons only narrowly without the gaps of over 5 eV, but those between two metals on one substrate didn't: they were 0.44 eV off against 0.38, though 70% of those measured at 0.2 eV or more had the right sign. The works were compared with those of 62 pairs, mostly from liquid drops on ceramics or glass and then raised by 28% (the median by which the solid metals' calculated surface energies exceed their liquids' measured surface tensions), and were 0.76 J/m² too high on average, most of all on nitrides, SiC and diamond, and their differences were worse than predicting none (1.04 against 0.54 J/m²). The dipole is unchecked. Where two metals' barriers were calculated to differ by 0.65 eV or more, the measured difference was typically a third of that, so a ranking of metals is the calculation's, and may not hold in real contacts. The 25 electron barriers that were calculated at 0.6 eV or less, with 1.5 eV or more for holes, were 0.5 eV too low on average. About a fifth of the library was added after this comparison: most of its magnets, ordered alloys and semimetals, every crystal of over 24 atoms, and those with Pr, Nd or a noble gas. Eleven electron barriers with those metals, seven of them Cr's, were then 0.77 eV off, or 0.43 without Cr on BN, which was 2.2 eV too low. Three more were stopped unfinished.", "properties": {"electron barrier": {"bar": "missed, with an error in a change of substrate of 0.63 eV, against a bar of 0.40 and 1.31 for predicting no change", "least_change_taken_as_resolved": "0.65 eV"}, "hole barrier": {"bar": "missed, with an error in a change of substrate of 0.80 eV, against a bar of 0.40 and 1.71 for predicting no change", "least_change_taken_as_resolved": "0.8 eV"}}, "failed": {"a barrier's change between two metals on one substrate": "an error of 0.44 eV, against a bar of 0.40 and 0.38 for predicting no change", "work of separation": "an error in a change of 1.04 J/m², against a bar of 0.45 and 0.54 for predicting no change"}}, "known_limit": "Against measurements of liquid metals on crystals with a gap, this method's works of separation did worse than predicting no change. They are those of ideal, clean faces, and can be many times the measured ones, above all on diamond, SiC and nitrides.", "warnings": ["Under this face, AlGaAs₂'s ordered cell has planes with unlike shares of Ga and Al, where a random alloy's are alike. So its bare levels and the values belong to this ordering and ending, and needn't be the alloy's.", "AlGaAs₂ is a small ordered cell, which stands for a crystal whose mixed atoms are usually disordered. Its gap and band edges may differ from a random one's by a few tenths of an eV.", "Nothing tests how far the two crystals would react in time, or whether this interface could be grown. Other faces, endings or oxygen contents can give very different values."], "substrate": {"formula": "AlGaAs2", "space_group": "P-4m2", "lattice_lengths_A": [3.996, 3.996, 5.672], "face": "(100)", "cells_in_the_ending": 1, "outer_planes_before_relaxing": "AlAs, GaAs at 2.0 Å", "on_the_relaxed_bare_face": "each element's outermost atom lies at a depth of 0.0 Å for As, 0.7 Å for Al and 2.1 Å for Ga", "hse06_gap_eV": 1.75, "r2scan_rvv10_gap_without_spin_orbit_coupling_eV": 1.46, "spin_orbit_coupling_included": true, "bare_ionisation_energy_eV": 5.4, "bare_electron_affinity_eV": 3.65}, "film": {"formula": "Ag", "space_group": "Fm-3m", "lattice_lengths_A": [4.083, 4.083, 4.083], "face": "(110)", "cells_in_the_ending": 1, "outer_planes_before_relaxing": "Ag, Ag at 1.4 Å, Ag at 2.9 Å", "note": "The lattice lengths are the unstrained crystal's, and the bare levels the strained film's.", "bare_work_function_eV": 4.24}, "fit": "2 cells of Ag(110) on 1 of AlGaAs₂(100), with [001] along [010], in 22.7 Å² and 40 atoms; the film is strained by −1.8% and −2.1% in the plane and +2.3% along its normal", "values": {"electron_barrier_eV": 1.03, "hole_barrier_eV": 0.72, "work_of_separation_J_per_m2": 1.26, "shortest_distance_across_A": 2.55, "interface_dipole_eV": -0.44}, "standard_errors": {}, "definitions": {"electron_barrier_eV": "The substrate's conduction edge less the Fermi level.", "hole_barrier_eV": "The Fermi level less the substrate's valence edge.", "work_of_separation_J_per_m2": "The energy to part the interface into two relaxed slabs, with the film still strained.", "shortest_distance_across_A": "The shortest distance between an atom of the substrate and one of the film.", "interface_dipole_eV": "How far joining raises the film's levels against the substrate's, from where a common vacuum level puts them."}, "search": ["the learned potential PET-MAD, with D3's dispersion, relaxed 32 placings of 2 pairs of endings, and has a work of separation of 1.27 J/m² for this one", "AlGaAs₂ ends, before relaxing and in one cell of its face, in AlAs, GaAs at 2.0 Å", "AlGaAs₂'s indices are on its ordered cell's axes, and its (100) is the (110) face of its parent zincblende"], "other_endings": ["in the same DFT with AlGaAs₂ ending in GaAs, AlAs at 2.0 Å, which ranks 0.15 J/m² behind: electron barrier 0.96 eV, hole barrier 0.79 eV, dipole −0.49 eV and work of separation 1.11 J/m², with a bare ionisation energy of 5.52 eV for AlGaAs₂ and Ag–As nearest across (its joined cell's furthest atom, of Ag, moved 0.12 Å)"], "bonding": "shortest distance across 2.55 Å (Ag–As, the film's atom first); contacts within 1.17 times their covalent radii and 0.7 Å of both atoms' shortest: Ag–As 8.8 per nm² at 2.55–2.64 Å, Ag–Al 8.8 per nm² at 2.80 Å", "structure": {"cell_A": [[3.996, 0.0, 0.0], [0.0, 5.672, 0.0], [0.0, 0.0, 48.0]], "symbols": "Ga As Al As Ga As Al As Ga As Al As Ga As Al As Ga As Al As Ga As Al As Ag Ag Ag Ag Ag Ag Ag Ag Ag Ag Ag Ag Ag Ag Ag Ag", "substrate_atoms": 24, "positions_from_the_learned_potential_A": [[3.99, 5.25, 7.48], [1.99, 4.08, 6.79], [2.0, 2.85, 8.92], [3.99, 1.43, 9.04], [0.0, 5.65, 11.04], [2.0, 4.22, 10.99], [2.0, 2.84, 13.01], [0.0, 1.42, 13.01], [0.0, 0.0, 15.01], [2.0, 4.25, 15.01], [2.0, 2.84, 17.01], [0.0, 1.42, 17.01], [0.0, 0.0, 19.01], [2.0, 4.25, 19.01], [2.0, 2.84, 21.01], [0.0, 1.42, 21.01], [0.0, 0.0, 23.0], [2.0, 4.25, 23.0], [2.0, 2.86, 25.03], [3.99, 1.45, 24.97], [0.0, 5.64, 26.89], [2.0, 4.26, 27.06], [1.99, 2.85, 29.09], [3.99, 1.4, 28.87], [1.99, 4.16, 41.21], [3.99, 2.75, 39.83], [1.99, 4.17, 38.32], [3.99, 2.75, 36.85], [1.99, 4.17, 35.38], [3.99, 2.75, 33.94], [1.99, 4.18, 32.4], [3.99, 2.81, 31.06], [1.99, 1.33, 41.21], [3.99, 5.58, 39.83], [1.99, 1.33, 38.32], [3.99, 5.58, 36.85], [1.99, 1.32, 35.38], [3.99, 5.58, 33.88], [1.99, 1.33, 32.45], [3.99, 5.55, 30.92]], "relaxed_positions_A": [[3.99, 5.25, 7.48], [1.99, 4.08, 6.79], [2.0, 2.85, 8.92], [3.99, 1.43, 9.04], [0.0, 5.65, 11.04], [2.0, 4.22, 10.99], [2.0, 2.84, 13.01], [0.0, 1.42, 13.01], [0.0, 0.0, 15.01], [2.0, 4.25, 15.01], [2.0, 2.84, 17.01], [0.0, 1.42, 17.01], [0.0, 0.0, 19.01], [2.0, 4.25, 19.01], [2.0, 2.84, 21.01], [0.0, 1.42, 21.01], [0.0, 0.0, 23.0], [2.0, 4.25, 23.0], [2.0, 2.84, 25.03], [4.0, 1.43, 24.97], [-0.0, 5.62, 26.9], [2.0, 4.23, 27.07], [2.0, 2.82, 29.11], [3.99, 1.39, 28.86], [1.99, 4.17, 41.22], [3.99, 2.76, 39.84], [1.99, 4.18, 38.32], [3.99, 2.76, 36.86], [1.99, 4.19, 35.38], [3.99, 2.77, 33.95], [1.99, 4.2, 32.4], [3.99, 2.85, 31.07], [1.99, 1.34, 41.22], [3.99, 5.59, 39.84], [1.99, 1.34, 38.32], [3.99, 5.59, 36.86], [1.99, 1.33, 35.38], [3.99, 5.59, 33.88], [1.99, 1.36, 32.43], [3.99, 5.59, 30.94]], "largest_force_eV_per_A": 0.022}, "run_times": ["structure search with the learned potential PET-MAD and D3 (40 atoms): 110 s on 16 vCPUs (Intel Xeon).", "r²SCAN+rVV10 potentials and edges of a bulk crystal in our DFT code (4 atoms): 7 s on 16 vCPUs (Intel Xeon).", "HSE06 band edges of a bulk crystal in our DFT code (4 atoms): 9 s on 16 vCPUs (AMD EPYC).", "r²SCAN+rVV10 relaxation of a slab in our DFT code, 5 runs (16 to 40 atoms): 13 to 141 s each on 16 vCPUs (AMD EPYC).", "r²SCAN+rVV10 single point of a slab in our DFT code, 5 runs (16 to 40 atoms): 13 to 111 s each on 16 vCPUs (AMD EPYC, Intel Xeon)."]}